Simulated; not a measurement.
{"film": "amorphous In₂O₃ (in cells of 150 atoms)", "defect": "an oxygen vacancy", "series": "Oxygen vacancies in amorphous In₂O₃ (in cells of 150 atoms), from site to site", "method": "Plane-wave PAW DFT in our DFT code, at the one k-point (¼, ¼, ¼) and at the film's own fixed lattice. r²SCAN found the structures, with the middle of a smooth cutoff at 330 eV in the searches and then at 540 eV. HSE06, DD-PBE0 and HISS are single points at those structures, at 510 eV. DD-PBE0 has 1/ε∞ = 0.238 of exact exchange, by the film's calculated ε∞, and HISS is a double range-separated hybrid. An even number of electrons was relaxed without spin, and then tested for a lower magnetic state in r²SCAN, but in the hybrids only at saddles with a narrow gap. \"HSE06, relaxed\" is no single point, but has each structure converged again in HSE06. At each charge DFT relaxed starting structures about the site, and for a full shell that stayed there a learned potential proposed more. The lowest form at the site was taken, which needn't be the lowest in the cell. Where hops were searched, it then settled, step by step, into any lower minimum that it reaches with its electrons kept, either over less than 0.2 eV or, if that minimum is no hop away, by a way no higher than its lowest hop. Values are for the settled form unless they say otherwise. A vacancy lies at that O site of the perfect film which is left over when all O are matched to those by the least movement, so it can move while trapped electrons stay on some of the same metals. An ionised one often settles at another site, and its main level then includes that move. Annealing, which wasn't done, would let an ionised one find lower sites and the glass close up further about it, and so raise its levels. Where no other start held two electrons, some moved metals or an O by 1 to 3 Å to make room for them, and how fast such a form arises is unknown. A hop moves an O or H by over 1.5 Å to another site, or changes what an H is bonded to. It keeps any trapped electrons at every minimum and saddle on its way, and in r²SCAN has a barrier back of at least 0.15 eV. Its barrier is r²SCAN's highest saddle over the start, with no zero-point energy or correction for images. Where it has several, those within 0.1 eV of that one were tested too, and some lower ones, as where its prefactor is large. Its rate adds the waiting time over any of them that lengthens the wait by a quarter or more in some method. An untested one may still be the slowest. A rate is along that one way, and counts no time in any minimum but the start. A hop's end may fall further. A single hop may be undone, so these aren't the activation energies of diffusion. Climbing-image nudged elastic bands (NEBs) ran towards the likeliest neighbouring minima. A saddle was sought at each hump, and any that converged was relaxed down both sides, until saddles, or NEBs with no hump, joined the two ends, or a few rounds had run. The lowest hops found are given, with each sort of end in turn. Rates are from harmonic transition-state theory with quantum modes and no thermal expansion, times Skodje and Truhlar's tunnelling factor for a parabolic barrier. A prefactor is one saddle's rate divided by exp(−barrier/kT), so it includes the zero-point energy, which the barrier leaves out. Every method's rate has r²SCAN's prefactor, in which any other mode within 15 cm⁻¹ of zero counts as 15. The modes are the whole cell's, at the lower cutoff. Structures and charges are r²SCAN's. A metal counts as bonded to O and to H within 2.65 and 2.45 Å for In. A bond to O is broken or made if it passes that by 0.15 Å on both sides. Coordinates are in Å from the O, the vacant site, the H or the middle of two H.", "film's_making": "The film is modelled by 6 cubic and periodic cells of 150 atoms, with no surface and no hydrogen of their own. They're fully oxidised (In at +3), so no cation dopes them, and they have no carriers. A learned potential cooled each from a melt, at 30 K/ps from 1,900 to 700 K, at no pressure. 6 more of this film's cells were dropped for beginning to crystallise. r²SCAN relaxed the cells to zero pressure, though a cube keeps a shear stress, mostly of 1 to 2 GPa, and aged them: it put a vacancy (neutral, and +2) or a proton at each O, or a hydride beside each metal atom, relaxed, undid that and relaxed again, and kept forms that were over 0.04 eV lower with no O–O or metal–metal bond. A wider search can still find lower ones. A sputtered or ALD film isn't made so, and its structure may differ.", "known_errors": "A random sample of defects was repeated, across some tens of amorphous oxides of In or Sn with various other cations. At the same structures, 55 r²SCAN barriers differed in VASP by 0.04 eV (root mean square; 5% of their mean). Against the RPA at the same structures, 227 barriers differed by 14% of their mean in r²SCAN, 8% in HSE06, 7% in DD-PBE0 and 18% in HISS (root mean squares). On average r²SCAN's were 7% lower, and HISS's 7% higher. The following tests are of the same methods in amorphous In–Ga–Zn oxides, and not in this film. At 34 sites r²SCAN's search was repeated with twice the effort and another seed. Of their 50 lowest barriers, 37 stayed within 0.05 eV. The rest moved by a median of 24%, and three several-fold, mostly as the defect began in another form. At the full cutoff and with opposite finite differences, 12 hops' r²SCAN prefactors moved by 0.08 of a decade (root mean square; 20%), but the harmonic approximation itself wasn't tested. Converged again in cells eight times as large, in r²SCAN at the lower cutoff, 61 barriers moved by 0.10 eV (root mean square; 12% of their mean), and most where the defect rearranges the film widely. Nine more had saddles whose filled level lay over r²SCAN's conduction edge or within 0.3 eV of it, and at least four of those ionised. Even with their electrons kept at the defect, the nine fell by 25% on average (17% in HSE06 at those structures), and two by over 75%. ", "lab_check": "Nothing that this method gives for defects in this film has been checked against measurements. Against six measured amorphous oxides with Sn or Mg, HSE06's gaps were on average 31% too narrow, and HISS's and DD-PBE0's 12 and 15% off (root mean squares). What follows is of the same method in oxides of In, Ga and Zn alone. We found no measured barrier or rate that is known to be this defect's, so these values are unchecked. Models of films' anneals and transistors' drift that were built on like calculations have missed their tests against measurements.", "cell": {"atoms": "In60 O90", "side_Å": 12.55, "film's_density_g/cm³": 7.01}, "site": "cell 3, site 116 (In4), an O that was chosen at random, apart from its cell's others", "charges": [{"charge": "+2", "start": {"vacant_O_site_in_the_perfect_film,_which_isn't_the_chosen_one": {"its_metals_(and_how_many_O_each_has)": "In at 2.07 Å (5 O), In at 2.12 Å (6 O), In at 2.12 Å (5 O), In at 2.48 Å (6 O)", "Bader_charge_e": -1.29, "electron's_potential_energy_over_the_mean_at_O_eV": -0.13}}, "search": "12 relaxations at neighbouring places, 11 NEBs and 10 saddles", "hops": [{"hop": "the vacancy moves", "saddles_on_the_way": 1, "film's_change": {"furthest_move": "O by 2.49 Å", "move_over_0.5_Å": "9 O and 1 In", "bonds_broken": "7 In–O", "bonds_made": "4 In–O"}, "saddle": {"its_unstable_mode_moves_most": "O", "moving_O's_metals": "In at 2.07 Å (5 O), In at 2.12 Å (5 O), In at 2.16 Å (5 O)", "atoms_within_3.5_Å_of_the_moving_O_xyz": "O 0.00 0.00 0.00; In -1.14 -1.72 0.00; In -0.13 2.09 0.38; In 1.83 -0.96 -0.60; O 0.52 -2.27 -1.49; O 0.82 2.24 -1.54; O 2.92 0.62 0.17; O -2.80 -0.80 0.96; O 0.93 1.98 2.16; In -0.50 1.22 -2.85; In 0.12 0.26 3.25; O -0.84 -1.54 2.81; O -2.20 2.49 0.48; O -1.69 -0.58 -2.97", "imaginary_wavenumber_cm⁻¹": 65}, "end": {"metals_about_the_emptied_site": "In3"}, "end_over_the_start_eV": {"r²SCAN": 0.26, "HSE06": 0.21, "DD-PBE0": 0.21, "HISS": 0.24}, "barrier_eV": {"r²SCAN": 0.88, "HSE06": 0.77, "DD-PBE0": 0.78, "HISS": 0.73, "HSE06, relaxed": 0.78}, "barrier's_range_across_methods": {"eV": 0.15, "percent_of_their_mean": 19}, "zero-point_change_eV": 0.02, "rates": {"100 °C": {"prefactor_THz": 7.5, "log10_of_the_rate_per_second": {"r²SCAN": 1.0, "HSE06": 2.5, "DD-PBE0": 2.4, "HISS": 3.0, "HSE06, relaxed": 2.3}, "range_in_decades": 2.0}, "250 °C": {"prefactor_THz": 8.8, "log10_of_the_rate_per_second": {"r²SCAN": 4.5, "HSE06": 5.5, "DD-PBE0": 5.4, "HISS": 5.9, "HSE06, relaxed": 5.4}, "range_in_decades": 1.5}, "400 °C": {"prefactor_THz": 9.4, "log10_of_the_rate_per_second": {"r²SCAN": 6.4, "HSE06": 7.2, "DD-PBE0": 7.1, "HISS": 7.5, "HSE06, relaxed": 7.1}, "range_in_decades": 1.1}}, "notes": ["At the end, relaxing in HSE06 led to another structure, with a move of 0.5 Å, so that has no value."]}, {"hop": "the vacancy moves", "saddles_on_the_way": 2, "film's_change": {"furthest_move": "O by 1.96 Å", "move_over_0.5_Å": "11 O", "bonds_broken": "5 In–O", "bonds_made": "5 In–O"}, "saddle": {"its_unstable_mode_moves_most": "O", "moving_O's_metals": "In at 2.01 Å (5 O), In at 2.05 Å (6 O)", "atoms_within_3.5_Å_of_the_moving_O_xyz": "O 0.00 0.00 0.00; In 1.45 1.39 -0.12; In -1.58 0.03 -1.30; O -1.83 -1.89 -0.38; O -0.38 -0.54 2.59; In -0.77 -2.26 1.40; O 2.64 -0.28 -0.96; In -2.00 0.63 2.20; O -0.21 -0.34 -3.06; O -2.86 1.12 0.27; In 2.64 -1.89 0.42; In 1.48 -1.47 -2.53; O 0.21 3.29 0.12; O 1.94 1.91 1.92; O -1.58 2.10 -2.06; O 1.59 2.14 -2.13", "imaginary_wavenumber_cm⁻¹": 108}, "end": {"metals_about_the_emptied_site": "In4"}, "end_over_the_start_eV": {"r²SCAN": 0.69, "HSE06": 0.73, "DD-PBE0": 0.73, "HISS": 0.89, "HSE06, relaxed": 0.69}, "barrier_eV": {"r²SCAN": 1.05, "HSE06": 1.06, "DD-PBE0": 1.06, "HISS": 1.17, "HSE06, relaxed": 1.03}, "barrier's_range_across_methods": {"eV": 0.14, "percent_of_their_mean": 13}, "zero-point_change_eV": 0.01, "rates": {"100 °C": {"prefactor_THz": 1.5, "log10_of_the_rate_per_second": {"r²SCAN": -2.1, "HSE06": -2.2, "DD-PBE0": -2.1, "HISS": -3.7, "HSE06, relaxed": -1.8}, "range_in_decades": 1.9}, "250 °C": {"prefactor_THz": 1.5, "log10_of_the_rate_per_second": {"r²SCAN": 2.0, "HSE06": 2.0, "DD-PBE0": 2.0, "HISS": 0.9, "HSE06, relaxed": 2.3}, "range_in_decades": 1.4}, "400 °C": {"prefactor_THz": 1.6, "log10_of_the_rate_per_second": {"r²SCAN": 4.3, "HSE06": 4.3, "DD-PBE0": 4.3, "HISS": 3.4, "HSE06, relaxed": 4.5}, "range_in_decades": 1.1}}}, {"hop": "the vacancy moves", "saddles_on_the_way": 1, "film's_change": {"furthest_move": "O by 3.35 Å", "move_over_0.5_Å": "8 O and 1 In", "bonds_broken": "8 In–O", "bonds_made": "5 In–O"}, "saddle": {"its_unstable_mode_moves_most": "O", "moving_O's_metals": "In at 2.00 Å (5 O), In at 2.14 Å (5 O), In at 2.35 Å (5 O), In at 2.57 Å (6 O)", "atoms_within_3.5_Å_of_the_moving_O_xyz": "O 0.00 0.00 0.00; In 1.01 0.93 -1.46; In -0.62 -0.14 2.04; In 0.63 -2.21 -0.52; O -0.97 -2.10 0.82; In -2.32 -1.01 -0.43; O 0.90 -1.14 -2.33; O -2.58 0.30 1.27; O 1.28 2.82 -0.35; O 0.50 1.47 2.85; O 3.16 0.86 -1.18; O 0.85 -1.19 3.16", "imaginary_wavenumber_cm⁻¹": 87}, "end": {"metals_about_the_emptied_site": "In4"}, "end_over_the_start_eV": {"r²SCAN": 1.14, "HSE06": 1.01, "DD-PBE0": 1.02, "HISS": 0.96, "HSE06, relaxed": 1.01}, "barrier_eV": {"r²SCAN": 1.59, "HSE06": 1.49, "DD-PBE0": 1.5, "HISS": 1.5, "HSE06, relaxed": 1.49}, "barrier's_range_across_methods": {"eV": 0.1, "percent_of_their_mean": 7}, "zero-point_change_eV": 0.03, "rates": {"100 °C": {"prefactor_THz": 0.89, "log10_of_the_rate_per_second": {"r²SCAN": -9.6, "HSE06": -8.2, "DD-PBE0": -8.3, "HISS": -8.3, "HSE06, relaxed": -8.2}, "range_in_decades": 1.4}, "250 °C": {"prefactor_THz": 1.0, "log10_of_the_rate_per_second": {"r²SCAN": -3.3, "HSE06": -2.3, "DD-PBE0": -2.4, "HISS": -2.5, "HSE06, relaxed": -2.4}, "range_in_decades": 1.0}, "400 °C": {"prefactor_THz": 1.1, "log10_of_the_rate_per_second": {"r²SCAN": 0.1, "HSE06": 0.9, "DD-PBE0": 0.8, "HISS": 0.8, "HSE06, relaxed": 0.9}, "range_in_decades": 0.8}}}]}, {"charge": "0", "start": {"vacant_O_site_in_the_perfect_film": {"its_metals_(and_how_many_O_each_has)": "In at 2.14 Å (5 O), In at 2.19 Å (5 O), In at 2.27 Å (6 O), In at 2.34 Å (6 O)", "Bader_charge_e": -1.28, "electron's_potential_energy_over_the_mean_at_O_eV": -0.31}, "trapped_electrons": {"of_the_highest_filled_level": "In with 4 O has 18% (and gains 0.56 e), In with 5 O has 12% (and gains 0.32 e)", "closest_of_those_metals": "In–In at 2.91 Å, against 3.21 in the perfect film"}}, "search": "12 relaxations at neighbouring places, 7 NEBs and 8 saddles", "ionising": "It can give electrons to the conduction band. In r²SCAN the lowest such way found has its top 0.06 eV over the start. That is only an upper bound, and has no rate, since the band lies well over its true edge at this k-point.", "hops": "None with a converged saddle and its electrons trapped all the way was found within about 3.5 eV, which doesn't show that there is none.", "notes": ["The search went on past any minimum in which its electrons stayed on the same two metals, or in the same lone pair of a Sn, Sb or Ge, and counted that as its own site."]}], "note_on_the_runs": "A run of rough relaxations has up to four, with the time of all and the steps of the longest.", "run_times": ["rough r²SCAN relaxations of a search, in our DFT code, 6 runs (149 atoms): 368 to 874 s each on 4 vCPUs (AMD EPYC, Intel Xeon).", "rough r²SCAN bands, with their saddles and descents, in our DFT code, 18 runs (149 atoms): 164 to 6,612 s each on 4 vCPUs (AMD EPYC, Intel Xeon).", "r²SCAN saddle search and single point, in our DFT code, 4 runs (149 atoms): 155 to 338 s each on 8 vCPUs (AMD EPYC, Intel Xeon).", "single points in HSE06, DD-PBE0, HISS, with the search for lower states, in our DFT code, 6 runs (149 atoms): 514 to 904 s each on 16 vCPUs (AMD EPYC, Intel Xeon).", "HSE06 saddle search and single point, in our DFT code, 3 runs (149 atoms): 534 to 1,398 s each on 16 vCPUs (AMD EPYC, Intel Xeon).", "r²SCAN relaxation and single point, in our DFT code, 3 runs (149 atoms): 129 to 197 s each on 8 vCPUs (AMD EPYC, Intel Xeon).", "HSE06 relaxation and single point, in our DFT code, 3 runs (149 atoms): 299 to 984 s each on 16 vCPUs (AMD EPYC, Intel Xeon).", "the whole cell's rough r²SCAN force constants, by finite differences, in our DFT code, 4 runs (149 atoms): 159 to 169 s each on one H100."]}